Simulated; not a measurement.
{"subject": "Diffusion of F along the coincidence interface of Rh(111) with Al-terminated α-Al2O3(0001)", "series": ["Solutes and the host's own atoms diffusing along the coincidence interface of Rh(111) with Al-terminated α-Al2O3(0001), in which the moving element changes", "Diffusion of F along interfaces of Rh (fcc), in which the liner or cap changes"], "method": "Plane-wave PAW r²SCAN, at a cutoff of 570 eV, with no spin–orbit coupling, zero-point energy, tunnelling or entropy. The periodic cell has 164 sites and one defect, 9.3 Å from its images. Its size is fixed, as are the atoms at its second interface, 15.2 Å away through the Rh and 9.7 Å on the other side. The perfect crystal's cell has 108 sites, and meshes that are about as dense. A learned potential proposed the defect's forms and the hops between them, some of several atoms at once, from 4.5 Å into the Rh, where heights are negative, to 1.0 Å beyond the interface. The guest wasn't tried on the sites of the Al2O3 or inside that, where it may lie lower. An optimiser of ours then relaxed on r²SCAN's forces the forms that might be lowest, and the forms and saddles of the lowest routes, aiming at 0.03 eV/Å, on 6 k-points and with a Gaussian smearing of 0.25 eV. Those runs had no spin. It passed by those of the host's hops that the potential, corrected by the case's DFT results, put about 0.3 eV or more under their route's top. Hops in which atoms pass from site to site in a ring round the cell were left out. Each relaxed hop was traced from end to end, in steps that move no atom by more than about 1 Å, so a short one may have no points but its ends and its top. No frequencies were calculated. Each energy is a single point on 33 k-points, with a search for lower electronic states, extrapolated from a smearing of 0.15 eV. There the program solves a few k-points and interpolates to the rest, and the search's trials take a coarser mesh. The other methods are such single points on r²SCAN's deciding structures, on 33 k-points, scaled to their own volume of Rh: PBEsol (510 eV, lengths × 0.9943) and RPBE (510 eV, lengths × 1.0142). Lengths, charges and moments are r²SCAN's. A route is a chain of hops that carries F on without end, at least partly along the named direction, and its migration barrier is its highest point over that defect's lowest form. A guest and its vacancy or extra atom travel together, within about half the cell's width, so routes on which they part are left out. Each activation energy counts from the lowest state in its own cell, so where the interface binds the mover it can have a higher one than the crystal and still carry more. An activation energy adds the cost of forming that defect from the lowest state of F in the same cell, with the host's atoms taken from or given to the perfect crystal.", "known_errors": "In random cases without a gap, a second search, twice as hard and on another potential, changed the easiest direction's value by 0.03 eV on average (2% of the mean value), and by over 0.1 eV in 4 of 32, and the other direction's by 0.02 eV on average (1% of the mean value), and by over 0.1 eV in 3 of 32. In tests, mostly of metals' grain boundaries, a new search in a cell of about twice the area changed the easiest direction's value by 0.15 eV on average (8% of the mean value), and by over 0.1 eV in 7 of 12, and the other direction's by 0.13 eV on average (6% of the mean value), and by over 0.1 eV in 3 of 11. One ordered boundary or interface at 0 K isn't a real one, which is more disordered and has many routes.", "lab_check": "This sort missed its lab check, of activation energies along wires' interfaces. Differences between liners or caps were off by 0.39 eV, or 128% of their measured size. Real liners and caps are often amorphous, and ours are crystals.", "clean_interface": {"method": "r²SCAN", "surface_cells_of_wire_and_partner": [3, 1], "angle_between_their_shortest_lattice_vectors_deg": 30.0, "wire_strain_percent": 0, "partner_principal_strains_percent": [-2.2, -2.2], "wire_thickness_A": 15.2, "partner_thickness_A": 9.7, "wire_atoms_in_a_full_layer": 12, "wire_atoms_added_at_the_interface": 0, "wires_outer_layers": [{"atoms": 12, "spacing_from_the_partners_first_layer_A": 1.94}], "pairs_across_the_interface": {"Rh-Al": {"shortest_A": 2.54, "within_3.16_A": {"pairs_per_nm2": 16.0, "mean_A": 2.54}}, "Rh-O": {"shortest_A": 2.33, "within_2.5_A": {"pairs_per_nm2": 16.0, "mean_A": 2.33}}}, "work_of_separation_J_m2": 1.43, "work_of_parting_one_layer_within_the_wire_J_m2": 4.7, "found_by": "learned potentials' searches over translations and the number of the wire's atoms, with the lowest forms relaxed in r²SCAN. The orientation and termination were chosen, and the interface was kept sharp.", "works_between_the_materials": "They're of this form in a slab with the oxide's far face bare, since a second interface raises them."}, "in_the_perfect_crystal": [{"defect": "F on a site", "searched": {"PET-MAD": {"starts": 5, "forms": 1}, "r²SCAN": {"forms": 1}}, "forms": [{"form": "A", "F": {"neighbours_A": {"Rh": [2.3, 2.32, 2.32]}, "next_atom_beyond_those_A": 2.74, "Voronoi_volume_A3": 13.7, "from_the_nearest_Rh_site_A": 0.54, "Bader_charge_e": -0.68}, "over_the_lowest_form_eV": {"r²SCAN": 0.0}}], "lowest_form_over_the_lowest_state_of_F_here_eV": {"r²SCAN": 0.0, "PBEsol": 0.0, "RPBE": 0.0}}, {"defect": "F in place of Rh, with one Rh vacancy", "searched": {"PET-MAD": {"starts": 24, "forms": 8, "paths": 136}, "r²SCAN": {"forms": 1, "paths": 1}}, "forms": [{"form": "A", "F": {"neighbours_A": {"Rh": [2.29, 2.3, 2.31, 2.32]}, "next_atom_beyond_those_A": 3.01, "Voronoi_volume_A3": 16.3, "from_the_nearest_Rh_site_A": 1.34, "Bader_charge_e": -0.68}, "emptiest_Rh_site_before_it_was_emptied": {"neighbours_A": {"Rh": [2.69, 2.69, 2.69, 2.69, 2.69, 2.69, 2.69, 2.69, 2.69, 2.69, 2.69, 2.69]}, "next_atom_beyond_those_A": 3.8, "Voronoi_volume_A3": 13.7}, "nearest_atom_to_that_site_now_A": 1.34, "F_to_that_A": 1.34, "over_the_lowest_form_eV": {"r²SCAN": 0.0}}], "lowest_form_over_the_lowest_state_of_F_here_eV": {"r²SCAN": 0.72, "PBEsol": 0.96, "RPBE": 0.68}, "main_hops": [{"hop": 1, "between_forms": ["A", "A"], "atoms_that_move_A": [["Rh", 2.65], ["F", 1.34]], "F_at_the_top": {"neighbours_A": {"Rh": [2.11, 2.43, 2.5, 2.51, 2.57, 2.66, 2.73, 2.77, 2.79]}, "next_atom_beyond_those_A": 2.96, "Voronoi_volume_A3": 12.9, "Bader_charge_e": -0.69}, "top_over_its_two_ends_eV": {"r²SCAN": [1.91, 1.91]}, "top_over_the_lowest_form_eV": {"r²SCAN": 1.91}}], "lowest_route_in_any_direction": {"hops_in_a_repeat": 2, "repeat_A": 2.69, "highest_hop": 1, "migration_barrier_eV": {"r²SCAN": 1.91, "PBEsol": 2.0, "RPBE": 1.81}}}, {"defect": "F as an interstitial", "searched": {"PET-MAD": {"starts": 23, "forms": 2, "paths": 8}, "r²SCAN": {"forms": 2, "paths": 1}}, "forms": [{"form": "A", "F": {"neighbours_A": {"Rh": [1.99, 1.99, 1.99, 1.99]}, "next_atom_beyond_those_A": 3.15, "Voronoi_volume_A3": 11.0, "Bader_charge_e": -0.65}, "over_the_lowest_form_eV": {"r²SCAN": 0.0}}, {"form": "B", "F": {"neighbours_A": {"Rh": [2.13, 2.14, 2.14, 2.16, 2.16, 2.17]}, "next_atom_beyond_those_A": 3.24, "Voronoi_volume_A3": 9.9, "Bader_charge_e": -0.7}, "over_the_lowest_form_eV": {"r²SCAN": 1.04}}], "lowest_form_over_the_lowest_state_of_F_here_eV": {"r²SCAN": 1.42, "PBEsol": 1.62, "RPBE": 1.52}, "main_hops": [{"hop": 1, "between_forms": ["A", "B"], "atoms_that_move_A": [["F", 1.67]], "F_at_the_top": {"neighbours_A": {"Rh": [2.13, 2.14, 2.14, 2.16, 2.16, 2.17]}, "next_atom_beyond_those_A": 3.24, "Voronoi_volume_A3": 9.9, "Bader_charge_e": -0.7}, "top": "Its higher end, as no barrier was found between the two.", "top_over_its_two_ends_eV": {"r²SCAN": [1.04, 0.0]}, "top_over_the_lowest_form_eV": {"r²SCAN": 1.04}}], "lowest_route_in_any_direction": {"hops_in_a_repeat": 2, "repeat_A": 2.69, "highest_hop": 1, "migration_barrier_eV": {"r²SCAN": 1.04, "PBEsol": 0.84, "RPBE": 0.8}}}], "at_the_interface": [{"defect": "F on a site", "searched": {"PET-MAD": {"starts": 20, "forms": 4}, "r²SCAN": {"forms": 1}}, "forms": [{"form": "A", "F": {"height_A": -0.64, "neighbours_A": {"Al": [1.77]}, "next_atom_beyond_those_A": 2.32, "Voronoi_volume_A3": 13.3, "from_the_nearest_Rh_site_A": 0.78, "Bader_charge_e": -0.85, "moment_muB": 0.0}, "over_the_lowest_form_eV": {"r²SCAN": 0.0}}]}, {"defect": "F in place of Rh, with one Rh vacancy", "searched": {"PET-MAD": {"starts": 82, "paths": 532}, "r²SCAN": {"paths": 7, "further_tops_looked_at": 8}}, "main_hops": [{"hop": 1, "between_forms": ["C", "E"], "atoms_that_move_A": [["Rh", 2.53], ["F", 1.33]], "F_at_the_top": {"height_A": -0.64, "neighbours_A": {"Al": [1.83]}, "next_atom_beyond_those_A": 2.31, "Voronoi_volume_A3": 13.8, "Bader_charge_e": -0.83, "moment_muB": 0.01}}, {"hop": 2, "between_forms": ["D", "F"], "atoms_that_move_A": [["Rh", 2.34], ["F", 0.85]], "F_at_the_top": {"height_A": -0.76, "neighbours_A": {"Al": [1.73]}, "next_atom_beyond_those_A": 2.29, "Voronoi_volume_A3": 14.5, "Bader_charge_e": -0.86, "moment_muB": 0.0}}], "lowest_route_along_[-101]": {"hops_in_a_repeat": 19, "repeat_A": {"[-101]": 4.03, "[1-21]": 2.33}, "highest_hop": 2}, "lowest_route_along_[1-21]": {"hops_in_a_repeat": 19, "repeat_A": {"[-101]": 4.03, "[1-21]": 2.33}, "highest_hop": 2}}, {"defect": "F as an interstitial", "searched": {"PET-MAD": {"starts": 67, "forms": 23, "paths": 559}, "r²SCAN": {"forms": 5, "paths": 3, "further_tops_looked_at": 13}}, "forms": [{"form": "A", "F": {"height_A": -0.03, "neighbours_A": {"Al": [1.86], "Rh": [2.07, 2.09, 2.12], "O": [2.26, 2.29, 2.31]}, "next_atom_beyond_those_A": 2.82, "Voronoi_volume_A3": 9.7, "Bader_charge_e": -0.75, "moment_muB": 0.0}, "atoms_between_sites": ["Al", "F"], "host_atoms_well_off_their_sites": 1, "over_the_lowest_form_eV": {"r²SCAN": 0.0}}, {"form": "B", "F": {"height_A": -0.04, "neighbours_A": {"Al": [1.86], "Rh": [2.07, 2.08, 2.12], "O": [2.25, 2.29, 2.31]}, "next_atom_beyond_those_A": 2.87, "Voronoi_volume_A3": 9.6, "Bader_charge_e": -0.75, "moment_muB": 0.0}, "atoms_between_sites": ["Al", "F"], "host_atoms_well_off_their_sites": 1, "over_the_lowest_form_eV": {"r²SCAN": 0.06}}, {"form": "C", "F": {"height_A": -0.0, "neighbours_A": {"Rh": [2.04, 2.04, 2.05], "O": [2.24, 2.24, 2.25]}, "next_atom_beyond_those_A": 2.75, "Voronoi_volume_A3": 10.0, "Bader_charge_e": -0.6, "moment_muB": 0.0}, "atoms_between_sites": ["Al", "F"], "host_atoms_well_off_their_sites": 1, "over_the_lowest_form_eV": {"r²SCAN": 0.62}}], "main_hops": [{"hop": 1, "between_forms": ["B", "B"], "atoms_that_move_A": [["F", 2.55]], "F_at_the_top": {"height_A": 0.06, "neighbours_A": {"Rh": [2.0, 2.0, 2.27], "O": [2.2, 2.2, 2.37], "Al": [2.41, 2.52]}, "next_atom_beyond_those_A": 2.78, "Voronoi_volume_A3": 10.0, "Bader_charge_e": -0.64, "moment_muB": 0.0}, "top_over_its_two_ends_eV": {"r²SCAN": [0.47, 0.47]}, "top_over_the_lowest_form_eV": {"r²SCAN": 0.53}}, {"hop": 2, "between_forms": ["B", "A"], "atoms_that_move_A": [["Al", 1.08], ["Al", 1.08]], "Al_at_the_top": {"height_A": 1.37, "neighbours_A": {"O": [1.7, 1.7, 1.71]}, "next_atom_beyond_those_A": 2.6, "Voronoi_volume_A3": 9.0, "Bader_charge_e": 2.55, "moment_muB": -0.0}, "top_over_its_two_ends_eV": {"r²SCAN": [0.51, 0.57]}, "top_over_the_lowest_form_eV": {"r²SCAN": 0.57}}, {"hop": 3, "between_forms": ["A", "C"], "atoms_that_move_A": [["F", 1.52]], "F_at_the_top": {"height_A": 0.02, "neighbours_A": {"Rh": [1.98, 1.99]}, "next_atom_beyond_those_A": 2.19, "Voronoi_volume_A3": 10.0, "Bader_charge_e": -0.61, "moment_muB": 0.0}, "top_over_its_two_ends_eV": {"r²SCAN": [0.64, 0.03]}, "top_over_the_lowest_form_eV": {"r²SCAN": 0.64}}], "lowest_route_along_[-101]": {"hops_in_a_repeat": 5, "repeat_A": {"[-101]": 4.03, "[1-21]": 2.33}, "highest_hop": 3, "migration_barrier_eV": {"r²SCAN": 0.64, "PBEsol": 0.47, "RPBE": 0.52}}, "lowest_route_along_[1-21]": {"hops_in_a_repeat": 5, "repeat_A": {"[-101]": 4.03, "[1-21]": 2.33}, "highest_hop": 3, "migration_barrier_eV": {"r²SCAN": 0.64, "PBEsol": 0.47, "RPBE": 0.52}}}], "no_result": "These searches give no activation energy along the interface, since its energies there include the clean cell's own gain.", "notes_on_the_results": {"doubts": ["For F as an interstitial, at the interface: its lowest form also has Al of the clean cell over 0.7 Å from any site, as when the guest pushes an atom aside or takes its place, or the other material flexes."]}, "run_times": ["search for forms and paths on the learned potential PET-MAD, 24 runs (107 to 165 atoms): 3 to 3,194 s each on 8 vCPUs (AMD EPYC, Intel Xeon).", "search for forms and paths on the learned potential PET-MAD, 2 runs (163 to 165 atoms): 4,111 to 9,914 s each on 16 vCPUs (AMD EPYC, Intel Xeon).", "r²SCAN relaxations of forms, paths and saddles in the DFT code, 40 runs (163 to 165 atoms): 277 to 3,073 s each on 16 vCPUs (AMD EPYC, Intel Xeon).", "r²SCAN single point, with a search for lower electronic states, in the DFT code, 22 runs (107 to 165 atoms): 44 to 208 s each on one H100.", "PBEsol stresses of the perfect crystal, for its lattice, in the DFT code (1 atoms): 6 s on 16 vCPUs (AMD EPYC).", "PBEsol single point, with a search for lower electronic states, in the DFT code, 12 runs (107 to 165 atoms): 22 to 37 s each on one H100.", "RPBE stresses of the perfect crystal, for its lattice, in the DFT code (1 atoms): 5 s on 16 vCPUs (AMD EPYC).", "RPBE single point, with a search for lower electronic states, in the DFT code, 12 runs (107 to 165 atoms): 24 to 44 s each on one H100.", "r²SCAN single point, with a search for lower electronic states, in the DFT code, in which at least one calculation stopped for want of memory (164 atoms): 2,712 s on 16 vCPUs (AMD EPYC).", "PBEsol single point, with a search for lower electronic states, in the DFT code (164 atoms): 34 s on one H200.", "RPBE single point, with a search for lower electronic states, in the DFT code (164 atoms): 40 s on one H200.", "r²SCAN relaxations of forms, paths and saddles in the DFT code, 6 runs (107 to 109 atoms): 191 to 1,202 s each on 8 vCPUs (AMD EPYC, Intel Xeon).", "r²SCAN single point, with a search for lower electronic states, in the DFT code (108 atoms): 765 s on 16 vCPUs (Intel Xeon)."]}